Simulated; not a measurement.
{"solid": "WO3", "about": "A crystal that was tested as a rival to conductors in their atomic layer deposition. It may be unstable, or no solid at these temperatures. It was relaxed from 3 structures of databases, of which the lowest goes on, with no shaking. No other forms were searched, so this needn't be the lowest or the usual one.", "method": "Plane-wave PAW DFT, with no Hubbard U or spin–orbit coupling. rev-vdW-DF2 made the structures, and the other functionals are single points on those. Each energy had a search for lower electronic states, and is extrapolated to no smearing. optB88-vdW is close kin to rev-vdW-DF2, so their agreement shows little, and RPBE has no dispersion, which leaves layered and molecular crystals strained or unbound. Every functional's thermal terms come from rev-vdW-DF2's harmonic phonons (by phonopy), at a fixed volume, with no electronic, magnetic or configurational entropy. Melting, sublimation and other changes of phase are ignored.", "lab_check": "This sort of solid hasn't been checked against measurements here.", "formation_in_eV_an_atom": {"from": "solid W and O₂ as an ideal gas at 1 bar", "static_energy": {"rev-vdW-DF2": -2.275, "r²SCAN+rVV10": -2.333, "optB88-vdW": -2.379, "RPBE": -2.007}, "agreement_on_that": "The methods agree on the sign, and range over 0.37 eV an atom, or 17% of their mean.", "enthalpy_at_298_K": {"rev-vdW-DF2": -2.26, "r²SCAN+rVV10": -2.317, "optB88-vdW": -2.364, "RPBE": -1.992}, "free_energy_at_200_°C": {"rev-vdW-DF2": -1.939, "r²SCAN+rVV10": -1.997, "optB88-vdW": -2.043, "RPBE": -1.671}, "free_energy_at_300_°C": {"rev-vdW-DF2": -1.873, "r²SCAN+rVV10": -1.93, "optB88-vdW": -1.977, "RPBE": -1.605}, "free_energy_at_400_°C": {"rev-vdW-DF2": -1.807, "r²SCAN+rVV10": -1.865, "optB88-vdW": -1.912, "RPBE": -1.54}}, "in_rev-vdW-DF2": {"space_group": "P-1 (2)", "volume_in_Å³_an_atom": 13.36, "shortest_distances_in_Å": {"O–O": 2.619, "O–W": 1.771}, "structure": {"cell": {"a_Å": 7.391, "b_Å": 7.499, "c_Å": 7.719, "alpha": 88.718, "beta": 89.003, "gamma": 89.015}, "fractional_positions": "W 0.7527 0.5262 0.7196; W 0.2473 0.4738 0.2804; W 0.7587 0.0228 0.7812; W 0.2413 0.9772 0.2188; W 0.7476 0.5209 0.2169; W 0.2524 0.4791 0.7831; W 0.7410 0.0176 0.2840; W 0.2590 0.9824 0.7160; O 0.7887 0.9784 0.5061; O 0.2113 0.0216 0.4939; O 0.7868 0.4796 0.9939; O 0.2132 0.5204 0.0061; O 0.7136 0.5397 0.4939; O 0.2864 0.4603 0.5061; O 0.7108 0.0386 0.0060; O 0.2892 0.9614 0.9940; O 0.0011 0.9625 0.7897; O 0.9989 0.0375 0.2103; O 0.5022 0.4621 0.7851; O 0.4978 0.5379 0.2149; O 0.0024 0.5387 0.7135; O 0.9976 0.4613 0.2865; O 0.5008 0.0376 0.7123; O 0.4992 0.9624 0.2877; O 0.2869 0.7421 0.7183; O 0.7131 0.2579 0.2817; O 0.2103 0.2417 0.7810; O 0.7897 0.7583 0.2190; O 0.2126 0.7427 0.2759; O 0.7874 0.2573 0.7241; O 0.2903 0.2423 0.2241; O 0.7097 0.7577 0.7759"}, "other_forms": [{"space_group": "Pbcn (60)", "higher_by_eV_an_atom": 0.001}, {"space_group": "P-42_1m (113)", "higher_by_eV_an_atom": 0.006}], "phonons": {"atoms_in_the_supercell": 64, "highest_in_cm⁻¹_with_no_LO–TO_splitting": 1052, "zero_point_energy_in_eV_an_atom": 0.072, "entropy_at_298_K_in_J/K_a_mole_of_formula_units": 78.6}}, "Kohn–Sham_gap_in_eV_on_the_k-mesh,_which_can_miss_the_band_edges_or_a_crossing": {"rev-vdW-DF2": 1.78, "r²SCAN+rVV10": 2.09, "optB88-vdW": 1.8, "RPBE": 1.83}, "doubts": ["Some of these results are doubtful; see the notes after them."], "notes_on_the_results": {"doubts": ["0.3% of its modes are imaginary, down to 42i cm⁻¹, so either this structure would distort or the supercell or its k-mesh is too small. They count as 50 cm⁻¹, which makes its entropy doubtful."]}, "run_times": ["rev-vdW-DF2 relaxation of a crystal, 3 runs (16 to 32 atoms): 8 to 20 s each on 16 vCPUs (AMD EPYC).", "rev-vdW-DF2 single point, with a search for lower electronic states, 3 runs (16 to 32 atoms): 7 to 15 s each on 16 vCPUs (AMD EPYC).", "r²SCAN+rVV10 single point, with a search for lower electronic states (32 atoms): 32 s on 16 vCPUs (AMD EPYC).", "optB88-vdW single point, with a search for lower electronic states (32 atoms): 16 s on 16 vCPUs (AMD EPYC).", "RPBE single point, with a search for lower electronic states (32 atoms): 12 s on 16 vCPUs (AMD EPYC).", "rev-vdW-DF2 forces for phonopy's finite displacements, in the DFT code (64 atoms): 552 s on 16 vCPUs (AMD EPYC)."]}